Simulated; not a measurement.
{"property": "segregation of a dopant, solute or vacancy to a planar fault", "host": "InP", "host_structure": "zinc-blende", "fault": "intrinsic stacking fault on (1 1 1)", "guest": "Y on a site of In, neutral", "series": ["Guests on sites of In at the intrinsic stacking fault on (1 1 1) in zinc-blende InP"], "definition": "A segregation energy is that of the cell with the guest at a site, less that with it at the reference, 13.3 Å from the fault's middle. A negative one means that the fault binds the guest. The record is for this charge alone, which needn't be the stable one.", "method": "r²SCAN in VASP 6.6.1, with plane waves and PAW, in a fixed periodic cell of 192 sites, in which the faults lie 27 Å apart and the guest 14.6 Å from its images. The learned potential PET-MAD, which knows no charge, relaxed 20 starts, with the guest or its neighbours pushed off each site. r²SCAN relaxed every atom, from each ideal site, shaken and without symmetry. It took the PAW files P, In and Y_sv, and our own optimiser moved the atoms. Any Bader charges are critic2's, on VASP's grid, and any moments are within the PAW spheres. The plane waves had a cutoff of 350 eV, with Gaussian smearing of 0.01 eV, and energies are taken to zero width. The k-mesh was 2×2×1, shifted off Γ. Each final structure was run with and without spin, unless it had closed shells and a gap of over 0.4 eV, and the lower state kept. HSE06 and PBEsol repeated the main sites as single points on r²SCAN's structures, at 350 and 350 eV. The structures were scaled by 0.998 for PBEsol, which brings the pure host to that functional's own volume. HSE06 began from r²SCAN's spin, at the one k-point (¼, ¼, ¼) and with a coarser grid for the orbitals, and its energies add r²SCAN's change from those to its own mesh and grid. There is no spin–orbit coupling, and no vibration or temperature. Neighbours are listed out to 3.14 Å, or to 1.22 times the nearest one's distance if that is more. The clean fault's and the perfect crystal's values are from smaller cells, with their own meshes and cutoffs.", "known_errors": "No segregation energy has been checked against a measurement. Wider or longer cells moved ten guests' energies by 0.003 eV (3%) on average, and at most by 0.019. A search with about three times the starts, and harder shakes, changed one of 32 cases drawn at random by over 0.01 eV: an interstitial H, by 0.08. None of those guests had a lone pair. Any checks and tests that are quoted were made in another program, our DFT code, on like cells. On 33 cases in semiconductors, the two programs' segregation energies differed on average by 0.005 eV (2%) in r²SCAN and 0.004 (2%) in HSE06, and at most by 0.04 of 1.5 eV.", "segregation_energy_on_the_site_nearest_the_fault's_middle_eV": {"r2SCAN": -0.096, "HSE06": -0.091, "PBEsol": -0.097}, "agreement": "The methods agree on the sign. They span 0.006, or 6% of their mean size.", "sites": [{"height_ang": 0.43, "segregation_energy_eV": {"r2SCAN": -0.096, "HSE06": -0.091, "PBEsol": -0.097}, "r2SCAN": {"without_the_guest": {"stacking": "hexagonal", "neighbours_ang": "3 P at 2.576, 1 P at 2.581"}, "neighbours_ang": "3 P at 2.689, 1 P at 2.697", "move_off_the_site_ang": 0.05, "bader_charge_e": 1.9, "gap_on_a_mesh_that_misses_the_band_edges_eV": 1.84}}, {"height_ang": -3.01, "segregation_energy_eV": {"r2SCAN": -0.051, "HSE06": -0.048, "PBEsol": -0.056}, "r2SCAN": {"without_the_guest": {"stacking": "hexagonal", "neighbours_ang": "3 P at 2.576, 1 P at 2.581"}, "neighbours_ang": "1 P at 2.681, 3 P at 2.689", "move_off_the_site_ang": 0.01, "bader_charge_e": 1.8, "gap_on_a_mesh_that_misses_the_band_edges_eV": 1.83}}, {"height_ang": 3.87, "segregation_energy_eV": {"r2SCAN": -0.053}, "r2SCAN": {"without_the_guest": {"stacking": "cubic", "neighbours_ang": "4 P at 2.574"}, "neighbours_ang": "3 P at 2.687, 1 P at 2.703", "move_off_the_site_ang": 0.06, "bader_charge_e": 1.9, "gap_on_a_mesh_that_misses_the_band_edges_eV": 1.84}}, {"height_ang": 10.73, "segregation_energy_eV": {"r2SCAN": 0.0}, "r2SCAN": {"without_the_guest": {"stacking": "cubic", "neighbours_ang": "4 P at 2.575"}, "neighbours_ang": "4 P at 2.688", "move_off_the_site_ang": 0.01, "bader_charge_e": 1.8, "gap_on_a_mesh_that_misses_the_band_edges_eV": 1.82}}, {"height_ang": -13.32, "role": "the reference", "stands_at_eV": 0.0, "r2SCAN": {"without_the_guest": {"stacking": "cubic", "neighbours_ang": "4 P at 2.575"}, "neighbours_ang": "4 P at 2.688", "move_off_the_site_ang": 0.01, "bader_charge_e": 1.8, "gap_on_a_mesh_that_misses_the_band_edges_eV": 1.83}}], "change_in_the_fault's_energy_for_each_percent_of_those_sites_mJ_per_m2": {"about": "It's an estimate for dilute guests spread at random, with no segregation. One part sums the energies on the 3 atomic planes of In nearest the fault, and is uncertain by about 0.2, from the reference alone. The other is from the fault's own stress, as each per cent changes the lattice by +0.063%, taken as alike along all axes.", "r2SCAN": -1.9, "its_parts": {"from_the_sites": -2.1, "from_the_lattice": 0.2}}, "relaxation_volume_at_the_reference_from_the_cell's_pressure_r2SCAN_ang3": 10.0, "clean_fault_r2SCAN": {"energy_mJ_per_m2": 17.8, "expansion_along_the_normal_ang": 0.016, "volume_for_each_site_ang3": 26.3}, "perfect_crystal_r2SCAN": {"space_group": "F-43m (216)", "unstrained_cell_to_which_the_indices_refer": {"a_ang": 5.946, "b_ang": 5.946, "c_ang": 5.946, "alpha": 90.0, "beta": 90.0, "gamma": 90.0}, "bulk_modulus_at_fixed_shape_and_sites_GPa": 70, "unstrained_gap_on_its_own_denser_mesh_eV": 0.94}, "structures_r2SCAN": {"about": "The atoms are those nearest the guest, in Å from it, with z along the fault's normal.", "cell_ang": [[12.614, -7.283, 0.0], [0.0, 14.566, 0.0], [0.0, 0.0, 27.482]], "at_a_height_of_0.43_ang": ["Y 0.000 0.000 0.000", "P -2.208 -1.277 -0.851", "P 0.000 2.551 -0.850", "P 2.209 -1.276 -0.849", "P 0.001 0.000 2.697", "In -2.135 -1.233 -3.417", "In 0.001 2.467 -3.417", "In 2.137 -1.233 -3.416", "P 0.001 0.000 -4.217", "In 2.115 3.685 0.048", "In -4.248 -0.012 0.048", "In -2.115 3.685 0.048", "In 4.249 -0.012 0.048", "In -2.134 -3.675 0.048", "In 2.134 -3.675 0.048", "In -2.109 -1.218 3.513", "In 0.000 2.435 3.514", "In 2.110 -1.218 3.514"], "at_the_reference": ["Y 0.000 0.000 0.000", "P 2.191 1.265 -0.906", "P -2.190 1.265 -0.908", "P 0.001 0.000 2.688", "P 0.001 -2.530 -0.906", "In -2.112 -3.676 -0.012", "In -4.240 0.009 -0.012", "In 2.128 3.668 -0.013", "In 4.241 0.009 -0.012", "In 2.113 -3.678 -0.013", "In -2.128 3.668 -0.012", "In -2.116 -1.222 3.469", "In 0.001 2.444 3.468", "In 2.118 -1.222 3.468", "In 2.130 1.229 -3.472", "In 0.001 -2.459 -3.472", "In -2.130 1.230 -3.472"]}, "run_times": ["r²SCAN relaxation of the perfect crystal, in VASP (2 atoms): 128 s on 16 vCPUs (AMD EPYC).", "r²SCAN relaxation of a fault, with single points of it and of the perfect crystal, in VASP (16 atoms): 157 s on 32 vCPUs (AMD EPYC).", "a search of a guest's sites and forms on the learned potential PET-MAD (192 atoms): 68 s on 16 vCPUs (Intel Xeon).", "r²SCAN runs of the wide cell without a guest, in VASP, 2 runs (192 atoms): 670 to 2,124 s each on 32 vCPUs (AMD EPYC).", "r²SCAN relaxation and single point of a guest at one site, in VASP, 5 runs (192 atoms): 1,330 to 2,395 s each on 32 vCPUs (AMD EPYC, Intel Xeon).", "HSE06 single points on r²SCAN's structures, in VASP, 3 runs (192 atoms): 3,186 to 3,353 s each on 32 vCPUs (AMD EPYC, Intel Xeon).", "PBEsol search for the perfect crystal's volume, in VASP (2 atoms): 20 s on 16 vCPUs (AMD EPYC).", "PBEsol single points on r²SCAN's structures, in VASP, 3 runs (192 atoms): 318 to 413 s each on 32 vCPUs (AMD EPYC, Intel Xeon)."]}